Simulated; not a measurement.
{"reaction": "MoCp(CO)2(NO) + N2H4 → Mo(NH2NH)(CO)2(NO) + CpH", "what": "Protolysis in the gas: the NH2NH of N2H4 takes the place of Cp on Mo, and that leaves with its H.", "abbreviations": {"CpH": "cyclopentadiene, C5H6", "Cp": "cyclopentadienyl, C5H5"}, "about": "One reaction of two uncharged molecules in the gas. The first is a precursor for atomic layer or chemical vapour deposition, a fragment of one or the product of its earlier exchanges, and the other a co-reactant, etchant, by-product or radical that it may meet. Such reactions run where doses overlap, and are only analogues of those on a surface. The reaction was listed by rule, so the same pair may react faster in another way, and its molecules may never have been made. Each is taken as a monomer, though some, such as BH3 and many of Al's, dimerise. Formulas show which atoms are joined, and no multiple bonds.", "method": {"program": "PySCF 2.15.1, in Gaussian basis sets with density fitting. Elements beyond Kr have scalar-relativistic core potentials, and lighter ones no relativity.", "search": "The learned potential OrbMol-v2 searched each molecule's shapes, conformers and spins. It sought the path from random guesses with the bonds half made, and by drawing the free molecules together, and followed each saddle down on both sides. Isomers of one complex are taken to interconvert freely.", "structures": "The lowest few forms of each molecule and the lowest path's saddles were relaxed in ωB97X-D3(BJ), in def2-TZVP with def2-SVP on C and H. So were that path's intermediates, and the reactants' complex and the deepest one where the potential binds them by over 34 kJ/mol, in one whole spin. That functional also gave the harmonic vibrations (by finite differences), the dipoles, the Mayer bond orders and the Hirshfeld charges, whose free atoms are spherical, spin-restricted Hartree–Fock ones.", "energies": "Single points on those structures in def2-TZVPD, with no counterpoise correction. ωB97M-V is the main method, and each molecule has the spin that is lowest in it. Open shells are unrestricted, and so is a singlet saddle, pair's complex or molecule with a partly filled d shell, where ωB97X-D3(BJ) finds that lower. Those states were tested for stability only in that functional, from which the others start. The d⁰ molecules of Cr, Ru and Os were tested too, unless a doubt says otherwise, but are taken as open shells only where all four functionals prefer that by 8 kJ/mol or more, since exact exchange favours it. Other singlet molecules are restricted and untested. r²SCAN has no exact exchange, and usually puts barriers too low. Spin–orbit coupling is left out, but for the levels of free O, OH and halogen atoms, which are from separate first-order PBE0 runs in our DFT code.", "CCSD(T)": "On restricted Hartree–Fock orbitals with a frozen core, in def2-TZVPP, plus MP2's change on going to def2-QZVPP. It isn't extrapolated to a complete basis. Transition metals' outer s and p shells, and the d shells of Ga to Br and In to I, are correlated in these valence bases with no counterpoise correction, which overbinds their saddles and complexes (by up to 26 kJ/mol, or 39%, in a few tests in MP2).", "thermal_terms": "Ideal gases at 1 bar, of rigid rotors with unscaled harmonic vibrations, each in one conformer. The entropy of modes under about 100 cm⁻¹ is damped by Grimme's formula. All the methods share these terms.", "rates": "Transition-state theory from the free reactants over each saddle, with Eckart's tunnelling. That is in series with their meeting, as hard spheres 5 Å across, and with the products' parting, by detailed balance with such a meeting (or for a single product, with its falling apart at kT/h). They're forward rates, in the limit of high pressure, with any complex in a steady state. An error of 10 kJ/mol changes one eightfold at 300 °C. The shared entropies' error can be tenfold too, and isn't in the spread."}, "known_errors": ["Against measurements on small molecules, ωB97M-V missed three of our five marks. Its reaction enthalpies are off by 7 kJ/mol on average (8%) in 27 cases with no transition metal, which passed, and by 20 (24%) in 14 with one, which missed. Its 16 rates of abstraction are off threefold on average, which passed. Its 12 other rates are off twentyfold, and their changes between like cases by 106%, which missed. The worst are its only two of transition metals: Ti(NMe2)4 with NH3 is ten million times too slow, for no known reason, and Fe(CO)4 with H2, which changes spin, 20,000 times too fast. Its 20 activation energies are off by 7 kJ/mol (42%), which missed. In that order CCSD(T), which lacks that Ti case, is off by 6%, 16%, elevenfold, eightfold and 21%. Four more cases have no calculated rate. Nearly all the rates are of silanes and germanes, and none is of Mo, W, Ru, Rh or Ir, nor of an exchange between centres, a silylation, an addition to an oxo or a transfer of O.", "In 47 random cases with a rate, most of them small, a separate search from other random starts gave one over ten times higher in 1 (2%), by 300,000 times, and over ten times lower in 2.", "DFT refines only the potential's lowest saddle for a stage, unless that fails. "], "molecules": {"MoCp(CO)2(NO)": {"spin": "singlet", "reacting_bonds": ["Mo–C 2.34 Å, order 0.40; summed over that group's 5 donor atoms, 1.78"], "charges_e": ["Mo +0.36"], "dipole_D": 3.64, "symmetry_number": 1}, "N2H4": {"spin": "singlet", "reacting_bonds": ["H–N 1.02 Å, order 0.99"], "dipole_D": 2.04, "symmetry_number": 2}, "Mo(NH2NH)(CO)2(NO)": {"spin": "singlet", "reacting_bonds": ["Mo–N 1.99 Å, order 0.63; summed over that group's 2 donor atoms, 0.98"], "charges_e": ["Mo +0.43"], "dipole_D": 5.65, "symmetry_number": 1}, "CpH": {"spin": "singlet", "reacting_bonds": ["H–C 1.11 Å, order 0.92"], "dipole_D": 0.49, "symmetry_number": 2}}, "reaction_enthalpy_at_298_K_kJ_mol": {"ωB97M-V": 136.2, "PW6B95-D3(BJ)": 134.1, "PBE0-D3(BJ)": 129.7, "r²SCAN-D4": 118.2, "CCSD(T)": 138.8, "range": "20.6 kJ/mol, 16% of their mean size", "signs": "agree"}, "of_which_zero_point_kJ_mol": -4.7, "ωB97M-V_reaction_free_energy_at_1_bar_kJ_mol": {"100 °C": 131.9, "200 °C": 130.4, "300 °C": 128.8, "400 °C": 127.1}, "paths": [{"whole_spin": "singlet", "tries": 240, "path": "The lowest found. A lower one may exist.", "stages": [{"saddle_between": "the reactants' complex and the products' complex, by descents on the potential, whose saddle is like this one", "imaginary_mode_cm-1": "1209i", "enthalpy_over_the_free_reactants_at_298_K_kJ_mol": {"ωB97M-V": 123.2, "PW6B95-D3(BJ)": 117.2, "PBE0-D3(BJ)": 99.9, "r²SCAN-D4": 85.7, "range": "37.5 kJ/mol, 35% of their mean size", "signs": "agree"}, "of_which_zero_point_kJ_mol": -8.7, "entropy_at_298_K_J_mol_K": -187.0, "parting": ["Mo–C 2.61 Å, order 0.33; summed over that group's 5 donor atoms, 0.63", "H–N 1.39 Å, order 0.31"], "forming": ["Mo–N 2.14 Å, order 0.48; summed over that group's 2 donor atoms, 0.84", "H–C 1.33 Å, order 0.57"], "charge_on_the_first_reactants_atoms_e": -0.11, "structure_Å": "Mo 0.00 0.00 0.00; C 0.45 2.62 2.21; H 1.10 2.97 3.02; C -0.39 1.44 2.34; H -0.24 0.62 3.05; C -1.48 1.57 1.48; H -2.33 0.90 1.43; C -1.41 2.89 0.86; H -2.12 3.28 0.13; C -0.30 3.54 1.35; H 0.04 4.53 1.06; C 0.83 -1.04 -1.46; O 1.28 -1.66 -2.31; C -1.42 0.56 -1.30; O -2.24 0.85 -2.05; N -0.96 -1.44 0.44; O -1.51 -2.42 0.77; N 1.65 1.35 0.20; H 1.20 2.20 1.20; H 2.44 1.63 -0.36; N 1.95 0.22 1.04; H 2.09 0.51 2.01; H 2.74 -0.33 0.72"}], "lowest_complexes_found": [{"what": "the products' complex", "enthalpy_over_the_free_reactants_at_298_K_kJ_mol": {"ωB97M-V": 88.6, "PW6B95-D3(BJ)": 89.0, "PBE0-D3(BJ)": 82.3, "r²SCAN-D4": 64.4, "range": "24.6 kJ/mol, 30% of their mean size", "signs": "agree"}, "entropy_at_298_K_J_mol_K": -178.7, "parting": ["Mo–C 2.46 Å, order 0.40; summed over that group's 5 donor atoms, 0.86", "H–N 3.03 Å, order 0.00"], "forming": ["Mo–N 2.12 Å, order 0.73; summed over that group's 2 donor atoms, 1.17", "H–C 1.10 Å, order 0.92"], "charge_on_the_first_reactants_atoms_e": 0.09}]}], "rates": {"°C": [100, 200, 300, 400], "log10_rate_constant_cm3_per_molecule_and_s": {"ωB97M-V": [-33.5, -29.6, -27.1, -25.3], "PW6B95-D3(BJ)": [-32.6, -29.0, -26.6, -24.8], "PBE0-D3(BJ)": [-30.2, -27.1, -25.0, -23.5], "r²SCAN-D4": [-28.2, -25.5, -23.7, -22.4], "range": [5.3, 4.1, 3.4, 2.9]}, "ωB97M-V_log10_chance_per_collision": [-24.1, -20.3, -17.8, -16.0], "ωB97M-V_limited_at_300_°C_by": "a saddle", "ωB97M-V_tunnelling_factor_at_the_highest_saddle": [1.0, 1.0, 1.0, 1.0]}, "run_times": ["search over shapes, conformers and spins, with the learned potential OrbMol-v2, 4 runs (6 to 17 atoms): 16 to 121 s each on 4 vCPUs (AMD EPYC).", "ωB97X-D3(BJ) relaxations and vibrations, and single points in four functionals, in PySCF, 2 runs (12 to 17 atoms): 4,076 to 5,195 s each on 8 vCPUs (AMD EPYC).", "ωB97X-D3(BJ) relaxations and vibrations, and single points in four functionals, in PySCF, 2 runs (6 to 11 atoms): 35 to 154 s each on 4 vCPUs (AMD EPYC).", "search for a reaction's path, with the learned potential OrbMol-v2, 3 runs (23 atoms): 1,249 to 1,562 s each on 16 vCPUs (AMD EPYC).", "ωB97X-D3(BJ) saddle search and vibrations, and single points in four functionals, in PySCF (23 atoms): 3,133 s on 16 vCPUs (Intel Xeon).", "ωB97X-D3(BJ) relaxation of a complex, its vibrations, and single points in four functionals, in PySCF (23 atoms): 3,799 s on 16 vCPUs (AMD EPYC).", "CCSD(T) in a triple-zeta basis, and MP2 in that and a quadruple-zeta one, in PySCF (17 atoms): 10,282 s on 32 vCPUs (AMD EPYC).", "CCSD(T) in a triple-zeta basis, and MP2 in that and a quadruple-zeta one, in PySCF (6 atoms): 22 s on 4 vCPUs (AMD EPYC).", "CCSD(T) in a triple-zeta basis, and MP2 in that and a quadruple-zeta one, in PySCF (12 atoms): 3,193 s on 16 vCPUs (AMD EPYC).", "CCSD(T) in a triple-zeta basis, and MP2 in that and a quadruple-zeta one, in PySCF (11 atoms): 295 s on 8 vCPUs (AMD EPYC)."]}